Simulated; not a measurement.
{"series": "Thermal ALD from RuCp2 and Al(N(CH3)2)3 and then H2", "what_changes": "the film or its face", "about": "These values are gathered from the members' own records, and the series may have further members that aren't given here. A pair of members is compared in the methods that have both. The methods disagree on it if two put it in opposite orders, each by more than any stated margin, and it's otherwise too close to tell if one is within that margin. Signs are counted likewise. A percentage is null where the mean size is within the margin. Agreement between methods doesn't show that they're right.", "quantities": [{"quantity": "the lowest temperature at which one dose of the precursor by itself leaves a C atom a nm² in broken ligands, in K", "methods_and_checks": ["Our own mean-field simulations of thermal ALD on one face of the film, every 25 °C from 50 to 650 °C, with rate constants from plane-wave DFT: rev-vdW-DF2's structures and vibrations, and each functional's single points. Doses are 10 Pa of the precursor for 2 s and 100 Pa of each co-reactant for 10 s. optB88-vdW is close kin to rev-vdW-DF2, and RPBE has no dispersion, which can give a molecule a false barrier to landing. The model has only the film's own surface and buries free carbon only where a quantity says so, so it can miss the decomposition that ends a real window. It assumes that by-products never return, so that an uphill cycle can run, that a dose of Si or B limits itself, and that just one layer of a compound film can react in a cycle, and mixes freely. It also assumes that H and a co-reactant's own species don't crowd the precursor's, though in DFT's layers they do. Many windows rest on that, so a note gives rev-vdW-DF2's value with shared crowding where it differs. Each cycle has its own list of steps, whose choice can change a carbon-bearing precursor's growth hundreds of times, and decide whether there is any. A full layer can jam, since a step's products need their whole size in it, which can give a false lack of growth. Growth can be very sensitive to those sizes: making one residue 7% smaller cut one cycle's a hundredfold, and giving fragments that differ only in H their own sizes, in place of one, moved some onsets by over 200 K, in several functionals alike. Growth counts as the film's where it's near its composition, the precursor doesn't go on depositing with its residues, and no one foreign solid stays favoured, with over one atom a nm² of its foreign elements on the face, through all the doses (in unlimited growth, the precursor's) of the last cycle, or of most of the last ones where they swing. One usually is after some dose, so a real film may be impure. Growth doesn't count as self-limited where a longer dose of the precursor, or of a co-reactant with Al or Zn, was found to raise the deposit steeply, to several layers. All four functionals put every checked deposition from a halide, a carbonyl or RuO4 too far uphill, by about half of its enthalpy's mean size, so a lack of growth, or etching, may be false even where they agree. This model missed our pass mark against published processes (70% of each outcome right, and temperatures within 50 K, better than guessing their median and 75% in order). So did an earlier version, whose cases guided its changes. It ran at its own doses, on flat faces, and is fitted to no case, but wasn't built blind to any. Growth counted, self-limited or not, at any temperature that the paper tried, unless one foreign solid stayed favoured. The figures are rev-vdW-DF2's. Its new cases are too few for a pass. Of 6 processes that grew the metal, it grew it in 3, but all of those are just old cases with one more dose. In 6 that grew an oxide or a nitride, it grew no metal, but nothing else either. For 7 precursors, its temperatures of decomposition were a mean 219 K from the published ones (42% of the absolute temperature; +162 K with its sign), or 120 K (23%; +40 K) if their carbon can become graphite, against 85 K for guessing their median. Many of the published ones are only upper bounds, and one is disputed. On the old cases, which are no test of the changes, it grew the metal in 19 of the 24 that did (RPBE in 4, and rev-vdW-DF2 in 2 if every adsorbate crowds every other), and wrongly in 3 of the 11 that didn't. It was off by 78 K (16%; +58 K) in 18 lowest reported temperatures of growth, against 47 K for guessing, and by 267 K (50%; +255 K) in 8 of decomposition, or 126 K (24%; +37 K) with graphite, against 86 K. Temperatures outside 50 to 650 °C count as those ends, and without graphite 9 of the 15 precursors didn't decompose below 650 °C. Most of the processes that grew the metal burn the ligands of Ru, Rh or Ir, and none confirms the model's growth from a chloride, or of a silicide or an aluminide. The model also missed our pass mark on published processes for Co, Cu, Ni, Pt, W and four nitrides, with no silicide or aluminide among them. They were listed beforehand, but the model was then changed after runs on closely related cycles, and a few weren't calculated. In rev-vdW-DF2 it grew the metal in 13 of 15 that did (7 if every adsorbate crowds every other, and 4 in RPBE), though two of those were only a Cu precursor's own decomposition. The count stayed at 13 until more of nitrogen's steps were added, which made it 14, but that came after these results had been seen, so the gain is no test. It grew the metal in just 2 of 12 more that had been set aside as poorer tests. It grew a conducting nitride in 2 of 10 that did, and only from 450 °C. Of 28 that gave an oxide, another nitride or nothing, it wrongly grew the conductor in 11 (4 with that crowding), and nothing in 14. With O₂ or O₃ as the only co-reactant, all 12 processes of Co, Cu, Ni and W really gave oxides, but it gave the metal in 7. It was off by a mean 122 K (23% of the absolute temperature; +89 K with its sign) in 11 lowest reported temperatures of growth, most of all on the nitrides, against 79 K for guessing their median. In 11 temperatures of decomposition, many only bounds and none on Cu or Ni, it was off by 264 K (51%; +264 K), or 135 K (26%; +84 K) with graphite, against 66 K. Those figures count as 650 °C the 2 that didn't grow below that, and the 7 that didn't decompose (1 with graphite)."], "members": [{"member": "RuAl(100)", "note": "None up to 923 K in RPBE. The precursor's carbon has no sink in the model's main runs, so any that stays shuts the face, and limits the growth by assumption. A lack of deposition by the precursor alone, or a window's upper end, is therefore no sign that it's stable. In the other limit, if its carbon can also become graphite with no barrier, which may be too easy, the precursor alone first goes on depositing at 525 °C in rev-vdW-DF2. Only bare C atoms and chains become graphite, so any other fragments can jam the face, and delay that by over 100 K.", "rev-vdW-DF2": 723.0, "r²SCAN+rVV10": 748.0, "optB88-vdW": 623.0}, {"member": "RuAl(110)", "note": "None up to 923 K in RPBE. Perhaps lower in rev-vdW-DF2, r²SCAN+rVV10 and optB88-vdW. The precursor's carbon has no sink in the model's main runs, so any that stays shuts the face, and limits the growth by assumption. A lack of deposition by the precursor alone, or a window's upper end, is therefore no sign that it's stable. In the other limit, if its carbon can also become graphite with no barrier, which may be too easy, the precursor alone first goes on depositing at 250 °C in rev-vdW-DF2. Only bare C atoms and chains become graphite, so any other fragments can jam the face, and delay that by over 100 K.", "rev-vdW-DF2": 323.0, "r²SCAN+rVV10": 323.0, "optB88-vdW": 323.0}], "agreement": {"margin": 25.0, "all methods": {"on_each_member's_sign": {"agree": 2, "disagree": 0}, "on_each_pair's_order": {"agree": 1, "disagree": 0}}, "r²SCAN+rVV10 against rev-vdW-DF2": {"on_each_member's_sign": {"agree": 2, "disagree": 0}, "on_each_pair's_order": {"agree": 1, "disagree": 0}, "mean_difference": 12.5, "mean_absolute_difference_as_percent_of_the_mean_size": 2.4, "mean_absolute_difference_in_changes_between_members_as_percent_of_their_mean_size": 6.2}, "optB88-vdW against rev-vdW-DF2": {"on_each_member's_sign": {"agree": 2, "disagree": 0}, "on_each_pair's_order": {"agree": 1, "disagree": 0}, "mean_difference": -50.0, "mean_absolute_difference_as_percent_of_the_mean_size": 9.6, "mean_absolute_difference_in_changes_between_members_as_percent_of_their_mean_size": 25.0}}}, {"quantity": "the lowest temperature at which the precursor by itself goes on depositing if its carbon can also become graphite with no barrier, in K", "methods_and_checks": ["Our own mean-field simulations of thermal ALD on one face of the film, every 25 °C from 50 to 650 °C, with rate constants from plane-wave DFT: rev-vdW-DF2's structures and vibrations, and each functional's single points. Doses are 10 Pa of the precursor for 2 s and 100 Pa of each co-reactant for 10 s. optB88-vdW is close kin to rev-vdW-DF2, and RPBE has no dispersion, which can give a molecule a false barrier to landing. The model has only the film's own surface and buries free carbon only where a quantity says so, so it can miss the decomposition that ends a real window. It assumes that by-products never return, so that an uphill cycle can run, that a dose of Si or B limits itself, and that just one layer of a compound film can react in a cycle, and mixes freely. It also assumes that H and a co-reactant's own species don't crowd the precursor's, though in DFT's layers they do. Many windows rest on that, so a note gives rev-vdW-DF2's value with shared crowding where it differs. Each cycle has its own list of steps, whose choice can change a carbon-bearing precursor's growth hundreds of times, and decide whether there is any. A full layer can jam, since a step's products need their whole size in it, which can give a false lack of growth. Growth can be very sensitive to those sizes: making one residue 7% smaller cut one cycle's a hundredfold, and giving fragments that differ only in H their own sizes, in place of one, moved some onsets by over 200 K, in several functionals alike. Growth counts as the film's where it's near its composition, the precursor doesn't go on depositing with its residues, and no one foreign solid stays favoured, with over one atom a nm² of its foreign elements on the face, through all the doses (in unlimited growth, the precursor's) of the last cycle, or of most of the last ones where they swing. One usually is after some dose, so a real film may be impure. Growth doesn't count as self-limited where a longer dose of the precursor, or of a co-reactant with Al or Zn, was found to raise the deposit steeply, to several layers. All four functionals put every checked deposition from a halide, a carbonyl or RuO4 too far uphill, by about half of its enthalpy's mean size, so a lack of growth, or etching, may be false even where they agree. This model missed our pass mark against published processes (70% of each outcome right, and temperatures within 50 K, better than guessing their median and 75% in order). So did an earlier version, whose cases guided its changes. It ran at its own doses, on flat faces, and is fitted to no case, but wasn't built blind to any. Growth counted, self-limited or not, at any temperature that the paper tried, unless one foreign solid stayed favoured. The figures are rev-vdW-DF2's. Its new cases are too few for a pass. Of 6 processes that grew the metal, it grew it in 3, but all of those are just old cases with one more dose. In 6 that grew an oxide or a nitride, it grew no metal, but nothing else either. For 7 precursors, its temperatures of decomposition were a mean 219 K from the published ones (42% of the absolute temperature; +162 K with its sign), or 120 K (23%; +40 K) if their carbon can become graphite, against 85 K for guessing their median. Many of the published ones are only upper bounds, and one is disputed. On the old cases, which are no test of the changes, it grew the metal in 19 of the 24 that did (RPBE in 4, and rev-vdW-DF2 in 2 if every adsorbate crowds every other), and wrongly in 3 of the 11 that didn't. It was off by 78 K (16%; +58 K) in 18 lowest reported temperatures of growth, against 47 K for guessing, and by 267 K (50%; +255 K) in 8 of decomposition, or 126 K (24%; +37 K) with graphite, against 86 K. Temperatures outside 50 to 650 °C count as those ends, and without graphite 9 of the 15 precursors didn't decompose below 650 °C. Most of the processes that grew the metal burn the ligands of Ru, Rh or Ir, and none confirms the model's growth from a chloride, or of a silicide or an aluminide. The model also missed our pass mark on published processes for Co, Cu, Ni, Pt, W and four nitrides, with no silicide or aluminide among them. They were listed beforehand, but the model was then changed after runs on closely related cycles, and a few weren't calculated. In rev-vdW-DF2 it grew the metal in 13 of 15 that did (7 if every adsorbate crowds every other, and 4 in RPBE), though two of those were only a Cu precursor's own decomposition. The count stayed at 13 until more of nitrogen's steps were added, which made it 14, but that came after these results had been seen, so the gain is no test. It grew the metal in just 2 of 12 more that had been set aside as poorer tests. It grew a conducting nitride in 2 of 10 that did, and only from 450 °C. Of 28 that gave an oxide, another nitride or nothing, it wrongly grew the conductor in 11 (4 with that crowding), and nothing in 14. With O₂ or O₃ as the only co-reactant, all 12 processes of Co, Cu, Ni and W really gave oxides, but it gave the metal in 7. It was off by a mean 122 K (23% of the absolute temperature; +89 K with its sign) in 11 lowest reported temperatures of growth, most of all on the nitrides, against 79 K for guessing their median. In 11 temperatures of decomposition, many only bounds and none on Cu or Ni, it was off by 264 K (51%; +264 K), or 135 K (26%; +84 K) with graphite, against 66 K. Those figures count as 650 °C the 2 that didn't grow below that, and the 7 that didn't decompose (1 with graphite)."], "members": [{"member": "RuAl(100)", "note": "No temperature can be given in RPBE. The precursor's carbon has no sink in the model's main runs, so any that stays shuts the face, and limits the growth by assumption. A lack of deposition by the precursor alone, or a window's upper end, is therefore no sign that it's stable. In the other limit, if its carbon can also become graphite with no barrier, which may be too easy, the precursor alone first goes on depositing at 525 °C in rev-vdW-DF2. Only bare C atoms and chains become graphite, so any other fragments can jam the face, and delay that by over 100 K.", "rev-vdW-DF2": 798.0, "r²SCAN+rVV10": 848.0, "optB88-vdW": 748.0}, {"member": "RuAl(110)", "note": "No temperature can be given in RPBE. The precursor's carbon has no sink in the model's main runs, so any that stays shuts the face, and limits the growth by assumption. A lack of deposition by the precursor alone, or a window's upper end, is therefore no sign that it's stable. In the other limit, if its carbon can also become graphite with no barrier, which may be too easy, the precursor alone first goes on depositing at 250 °C in rev-vdW-DF2. Only bare C atoms and chains become graphite, so any other fragments can jam the face, and delay that by over 100 K.", "rev-vdW-DF2": 523.0, "r²SCAN+rVV10": 548.0, "optB88-vdW": 548.0}], "agreement": {"margin": 25.0, "all methods": {"on_each_member's_sign": {"agree": 2, "disagree": 0}, "on_each_pair's_order": {"agree": 1, "disagree": 0}}, "r²SCAN+rVV10 against rev-vdW-DF2": {"on_each_member's_sign": {"agree": 2, "disagree": 0}, "on_each_pair's_order": {"agree": 1, "disagree": 0}, "mean_difference": 37.5, "mean_absolute_difference_as_percent_of_the_mean_size": 5.7, "mean_absolute_difference_in_changes_between_members_as_percent_of_their_mean_size": 9.1}, "optB88-vdW against rev-vdW-DF2": {"on_each_member's_sign": {"agree": 2, "disagree": 0}, "on_each_pair's_order": {"agree": 1, "disagree": 0}, "mean_difference": -12.5, "mean_absolute_difference_as_percent_of_the_mean_size": 5.7, "mean_absolute_difference_in_changes_between_members_as_percent_of_their_mean_size": 27.3}}}, {"quantity": "the width of the film's window of self-limited growth up to 400 °C, in K (25 for each temperature in it)", "methods_and_checks": ["Our own mean-field simulations of thermal ALD on one face of the film, every 25 °C from 50 to 650 °C, with rate constants from plane-wave DFT: rev-vdW-DF2's structures and vibrations, and each functional's single points. Doses are 10 Pa of the precursor for 2 s and 100 Pa of each co-reactant for 10 s. optB88-vdW is close kin to rev-vdW-DF2, and RPBE has no dispersion, which can give a molecule a false barrier to landing. The model has only the film's own surface and buries free carbon only where a quantity says so, so it can miss the decomposition that ends a real window. It assumes that by-products never return, so that an uphill cycle can run, that a dose of Si or B limits itself, and that just one layer of a compound film can react in a cycle, and mixes freely. It also assumes that H and a co-reactant's own species don't crowd the precursor's, though in DFT's layers they do. Many windows rest on that, so a note gives rev-vdW-DF2's value with shared crowding where it differs. Each cycle has its own list of steps, whose choice can change a carbon-bearing precursor's growth hundreds of times, and decide whether there is any. A full layer can jam, since a step's products need their whole size in it, which can give a false lack of growth. Growth can be very sensitive to those sizes: making one residue 7% smaller cut one cycle's a hundredfold, and giving fragments that differ only in H their own sizes, in place of one, moved some onsets by over 200 K, in several functionals alike. Growth counts as the film's where it's near its composition, the precursor doesn't go on depositing with its residues, and no one foreign solid stays favoured, with over one atom a nm² of its foreign elements on the face, through all the doses (in unlimited growth, the precursor's) of the last cycle, or of most of the last ones where they swing. One usually is after some dose, so a real film may be impure. Growth doesn't count as self-limited where a longer dose of the precursor, or of a co-reactant with Al or Zn, was found to raise the deposit steeply, to several layers. All four functionals put every checked deposition from a halide, a carbonyl or RuO4 too far uphill, by about half of its enthalpy's mean size, so a lack of growth, or etching, may be false even where they agree. This model missed our pass mark against published processes (70% of each outcome right, and temperatures within 50 K, better than guessing their median and 75% in order). So did an earlier version, whose cases guided its changes. It ran at its own doses, on flat faces, and is fitted to no case, but wasn't built blind to any. Growth counted, self-limited or not, at any temperature that the paper tried, unless one foreign solid stayed favoured. The figures are rev-vdW-DF2's. Its new cases are too few for a pass. Of 6 processes that grew the metal, it grew it in 3, but all of those are just old cases with one more dose. In 6 that grew an oxide or a nitride, it grew no metal, but nothing else either. For 7 precursors, its temperatures of decomposition were a mean 219 K from the published ones (42% of the absolute temperature; +162 K with its sign), or 120 K (23%; +40 K) if their carbon can become graphite, against 85 K for guessing their median. Many of the published ones are only upper bounds, and one is disputed. On the old cases, which are no test of the changes, it grew the metal in 19 of the 24 that did (RPBE in 4, and rev-vdW-DF2 in 2 if every adsorbate crowds every other), and wrongly in 3 of the 11 that didn't. It was off by 78 K (16%; +58 K) in 18 lowest reported temperatures of growth, against 47 K for guessing, and by 267 K (50%; +255 K) in 8 of decomposition, or 126 K (24%; +37 K) with graphite, against 86 K. Temperatures outside 50 to 650 °C count as those ends, and without graphite 9 of the 15 precursors didn't decompose below 650 °C. Most of the processes that grew the metal burn the ligands of Ru, Rh or Ir, and none confirms the model's growth from a chloride, or of a silicide or an aluminide. The model also missed our pass mark on published processes for Co, Cu, Ni, Pt, W and four nitrides, with no silicide or aluminide among them. They were listed beforehand, but the model was then changed after runs on closely related cycles, and a few weren't calculated. In rev-vdW-DF2 it grew the metal in 13 of 15 that did (7 if every adsorbate crowds every other, and 4 in RPBE), though two of those were only a Cu precursor's own decomposition. The count stayed at 13 until more of nitrogen's steps were added, which made it 14, but that came after these results had been seen, so the gain is no test. It grew the metal in just 2 of 12 more that had been set aside as poorer tests. It grew a conducting nitride in 2 of 10 that did, and only from 450 °C. Of 28 that gave an oxide, another nitride or nothing, it wrongly grew the conductor in 11 (4 with that crowding), and nothing in 14. With O₂ or O₃ as the only co-reactant, all 12 processes of Co, Cu, Ni and W really gave oxides, but it gave the metal in 7. It was off by a mean 122 K (23% of the absolute temperature; +89 K with its sign) in 11 lowest reported temperatures of growth, most of all on the nitrides, against 79 K for guessing their median. In 11 temperatures of decomposition, many only bounds and none on Cu or Ni, it was off by 264 K (51%; +264 K), or 135 K (26%; +84 K) with graphite, against 66 K. Those figures count as 650 °C the 2 that didn't grow below that, and the 7 that didn't decompose (1 with graphite)."], "members": [{"member": "RuAl(100)", "note": "The precursor's carbon has no sink in the model's main runs, so any that stays shuts the face, and limits the growth by assumption. A lack of deposition by the precursor alone, or a window's upper end, is therefore no sign that it's stable. In the other limit, if its carbon can also become graphite with no barrier, which may be too easy, the precursor alone first goes on depositing at 525 °C in rev-vdW-DF2. Only bare C atoms and chains become graphite, so any other fragments can jam the face, and delay that by over 100 K.", "rev-vdW-DF2": 0.0, "r²SCAN+rVV10": 0.0, "optB88-vdW": 0.0, "RPBE": 0.0}, {"member": "RuAl(110)", "note": "The precursor's carbon has no sink in the model's main runs, so any that stays shuts the face, and limits the growth by assumption. A lack of deposition by the precursor alone, or a window's upper end, is therefore no sign that it's stable. In the other limit, if its carbon can also become graphite with no barrier, which may be too easy, the precursor alone first goes on depositing at 250 °C in rev-vdW-DF2. Only bare C atoms and chains become graphite, so any other fragments can jam the face, and delay that by over 100 K. At 275 °C in rev-vdW-DF2; 300 °C in optB88-vdW the cycles don't settle, but swing, and their mean is given. Such swings need the model's uniform layer, and may not be real.", "rev-vdW-DF2": 0.0, "r²SCAN+rVV10": 0.0, "optB88-vdW": 0.0, "RPBE": 0.0}], "agreement": {"margin": 25.0, "all methods but RPBE": {"on_each_member's_sign": {"agree": 0, "disagree": 0, "too_close_to_tell": 2}, "on_each_pair's_order": {"agree": 0, "disagree": 0, "too_close_to_tell": 1}}, "all methods": {"on_each_member's_sign": {"agree": 0, "disagree": 0, "too_close_to_tell": 2}, "on_each_pair's_order": {"agree": 0, "disagree": 0, "too_close_to_tell": 1}}, "r²SCAN+rVV10 against rev-vdW-DF2": {"on_each_member's_sign": {"agree": 0, "disagree": 0, "too_close_to_tell": 2}, "on_each_pair's_order": {"agree": 0, "disagree": 0, "too_close_to_tell": 1}, "mean_difference": 0.0, "mean_absolute_difference_as_percent_of_the_mean_size": null, "mean_absolute_difference_in_changes_between_members_as_percent_of_their_mean_size": null}, "optB88-vdW against rev-vdW-DF2": {"on_each_member's_sign": {"agree": 0, "disagree": 0, "too_close_to_tell": 2}, "on_each_pair's_order": {"agree": 0, "disagree": 0, "too_close_to_tell": 1}, "mean_difference": 0.0, "mean_absolute_difference_as_percent_of_the_mean_size": null, "mean_absolute_difference_in_changes_between_members_as_percent_of_their_mean_size": null}, "RPBE against rev-vdW-DF2": {"on_each_member's_sign": {"agree": 0, "disagree": 0, "too_close_to_tell": 2}, "on_each_pair's_order": {"agree": 0, "disagree": 0, "too_close_to_tell": 1}, "mean_difference": 0.0, "mean_absolute_difference_as_percent_of_the_mean_size": null, "mean_absolute_difference_in_changes_between_members_as_percent_of_their_mean_size": null}}}]}